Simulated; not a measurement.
{"formula": "Zr2VRh5", "space_group": "Pbam", "property": "Bader charges", "method": {"name": "r²SCAN, with Bader's analysis of the density", "program": "our DFT code", "known_error": "In our tests on over 100 crystals, our DFT code's and VASP's mean charges of an element differed by 0.01 e in the median, and by about 0.3 e at most, in perchlorates, where our DFT code's match a calculation with all the electrons."}, "notes": ["Sites are numbered by element in the order of the structure's list, and are given only where an element's atoms differ by 0.05 e or more.", "A Bader charge is not an oxidation state: in a salt it's usually smaller, and in an alloy it also counts how the atoms share the space.", "Our own script averages the atoms' charges, and gives any maximum of the density on a bond between two like atoms of a non-metal or metalloid to those atoms.", "Electrons between the atoms, as in an electride, count as an atom's unless the density has a maximum there."], "caution": "The crystal's structure or ground state is in some doubt; see the notes after the results.", "structure": {"cell": {"a": 5.532, "b": 10.795, "c": 4.133}, "sites": [["Zr", "4g", 0.1657, 0.3558, 0], ["V", "2b", 0, 0, 0.5], ["Rh", "2d", 0, 0.5, 0.5], ["Rh", "4g", 0.1778, 0.1011, 0], ["Rh", "4h", 0.0818, 0.7625, 0.5]], "relaxed_in": "r²SCAN", "starting_structure": "a guess, made by putting other elements into another crystal's structure, and relaxing or resizing it with learned potentials"}, "values": {"mean_charges_e": {"Zr": 1.72, "V": 1.2, "Rh": -0.93}, "charges_of_unlike_sites_e": {"Rh1": -0.91, "Rh2": -1.0, "Rh3": -0.86}, "mean_basin_volumes_Å3": {"Zr": 12.0, "V": 9.8, "Rh": 17.9}}, "ground_state": {"method": "r²SCAN", "program": "our DFT code", "energy_above_hull_meV_per_atom": 0, "magnetic_order": "ferromagnetic", "kind_of_order_is_decided_in_this_method": false}, "notes_on_the_results": {"notes": ["The remaining notes are on the crystal's structure and ground state.", "The magnetic order is undecided, since the lowest states are too close to rank with confidence. DFT often gives a metal weak moments that the real one lacks, so this one's may not be real."]}, "run_times": {"this_property": ["Our DFT code, r²SCAN single point with Bader charges (16 atoms, 384 k-points, spin-polarised): 72 s on 16 vCPUs (AMD EPYC)."]}}